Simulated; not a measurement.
{"property": "local vibrational modes of a defect", "host": "β-Si₃N₄", "formula": "Si3N4", "defect": "Si on a site of N", "symbol": "Si_N", "charge": "+2", "space_group_of_the_host": "P6_3/m", "series": ["Local modes of an atom on a site of N in β-Si₃N₄", "Local modes of Si_N in β-Si₃N₄, by charge", "Local modes of Si_N(+2) across hosts"], "method": "Every value is calculated by DFT, and not measured, in the plane-wave PAW program VASP 6.6.1, and is in the meta-GGA r²SCAN unless it's under another method's name. The cell has 84 sites, on the lattice of r²SCAN in our DFT code, with one mean-value k-point, a cutoff of 500 eV and the PAW files N_GW_new and Si. Its charge has a uniform background, and its forces no correction for that. Each run began with a rough one in PBEsol, from neutral atoms, whose mismatch in charge can set off a BRMIX warning there. The form and spin that it starts from were the lowest at this charge in HSE06, in a search of many sites, shapes and spins in our DFT code, on an earlier build, in which this charge is stable for some Fermi levels. That leaves out states whose carrier spreads into the host's bands. Such a search misses a lower form in about 4% of cases. r²SCAN relaxed that start, and moved the light atom (Si#1) by ±0.02 Å along three axes. The other force constants began as the perfect supercell's in r²SCAN, with guessed springs for new bonds. Those that a local mode needs were then calculated, by further moves along it, until at least 95% of it lay along calculated moves. That analysis is by our own code. To compare methods, the screened hybrid HSE06 and the GGAs PBEsol and RPBE were each set to relax the defect in that cell, and to move one light atom there along its stiffest axis. All keep that one lattice. Each method's own would change its values. There is no dispersion term, spin–orbit coupling, temperature or zero-point expansion of the lattice.", "lab_check": "For modes of heavier atoms, r²SCAN passed a check against 45 measured lines in semiconductors, with none in an oxide. It found no mode for one. Its harmonic values of the rest were 2.0% off on average and 9% at worst, and its changes between defects in one host were 8% off, with the right sign in 269 of the 270 that were over 3%. HSE06 was about 2% off, and PBEsol and RPBE 3 to 4% too low. Over both H and heavier atoms, 45 isotope shifts were 4.6% off. Most of the measured lines were read in abstracts, reviews and tables, and no mode in a gap of the host's bands was among them.", "known_error": "In 95 defects in oxides, nitrides and other crystals with wide gaps, a cell of about twice this size changed local modes by 0.5% on average and 2.6% at most, but for one that relaxed otherwise. A 2×2×2 k-mesh changed those of about 120 defects by 0.2% on average and 3% at most. Harder PAW files at 950 eV changed 115 defects' modes by 0.5% on average and 7% at most. Moving every atom changed three defects' by at most 0.2%. A mode near a band's edge can count as local in one cell and not in another, and one can be missed if it's weakly localised, above all in a gap, or if it lies mostly on a displaced neighbour. Under 1,000 cm⁻¹ HSE06's values, which come from its forces, are now and then rough. ", "definitions": "A local mode here lies outside the perfect crystal's phonon bands (over 1% above their top, or in a gap and 2.5% clear of them), and has at least 30% of its kinetic energy on the light atoms and their neighbours. The defect's other atoms may have modes of their own, which are given apart, and only where they were calculated and lie over 2% above the bands. The point group is that of the atoms within about 3 Å of the defect, to 0.05 Å. Modes that it makes degenerate are given as one, at their mean, since the cell's shape and its k-points can split them, and can lower the point group too. Wavenumbers are harmonic unless they're called anharmonic, and are for each element's commonest isotope. Whether a mode shows in infrared absorption or Raman scattering isn't calculated. A light atom's force constants and own wavenumbers are with every other atom held, along its three principal axes, and aren't lines of a spectrum. Its quartiles are those of the wavenumbers among which its kinetic energy along that axis is shared once all atoms move. Inside the host's bands these are rough, since they rest mostly on the perfect crystal's force constants, and are no sharp lines. A small v is a vacancy.", "notes": ["In the search this charge was not stable in r²SCAN, so it may not occur in equilibrium."], "structure_in_r²SCAN": {"shape": "One Si lies 0.58 Å from a 3-fold site of N, with 1 N at 1.89 Å and 3 Si at 2.20 to 2.30 Å.", "point_group": "C1, but within 0.15 Å of C3", "atoms_Å": {"Si#1": "0.000 0.000 0.000", "N#2": "0.005 0.022 1.891", "Si#3": "-0.154 -2.123 -0.568", "Si#4": "-1.706 1.292 -0.564", "Si#5": "2.018 0.942 -0.588"}, "largest_force_left_eV/Å": 0.008}, "electrons_in_r²SCAN": {"net_spin_μB": 1, "moments_in_the_atoms'_spheres_μB": {"Si#1": 0.17, "Si#5": 0.05}, "least_gap_within_one_spin_at_the_k_point_eV": 0.57, "energies_of_other_net_spins_above_it_unrelaxed_eV": {"3 μB": 3.6}}, "top_of_the_host's_phonon_bands_in_r²SCAN": "1121 cm⁻¹, from the force constants of a perfect cell of 168 sites. Those lack the long-range field of the longest longitudinal optical waves, which may lie higher, or in a gap. Without that field a gap among the optical bands can also close, and a mode in it then isn't listed.", "local_modes": "In r²SCAN none was found about Si#1, whose motion is shared among the host's own modes, or only weakly localised.", "light_atoms_in_r²SCAN": [{"atom": "Si#1", "neighbours_Å": {"N#2": 1.891, "Si#3": 2.203, "Si#4": 2.213, "Si#5": 2.303}, "principal_axes": [{"axis": "-0.01 0.99 0.13", "force_constant_eV/Å²": 23.6, "own_wavenumber_cm⁻¹": 479, "quartiles_cm⁻¹": [290, 520, 600]}, {"axis": "0.99 -0.01 0.15", "force_constant_eV/Å²": 19.5, "own_wavenumber_cm⁻¹": 435, "quartiles_cm⁻¹": [250, 450, 500]}, {"axis": "0.15 0.13 -0.98", "force_constant_eV/Å²": 14.7, "own_wavenumber_cm⁻¹": 378, "quartiles_cm⁻¹": [220, 310, 430]}]}], "own_wavenumber_of_Si#1_along_its_stiffest_axis": {"by_method_cm⁻¹": {"r²SCAN": 479, "HSE06": 486, "PBEsol": 458, "RPBE": 465}, "methods'_range_as_%_of_their_mean": 5.8}, "bonds_by_method_Å": {"Si#1–N#2": {"r²SCAN": 1.891, "HSE06": 1.879, "PBEsol": 1.899, "RPBE": 1.905}}, "host_crystal": {"primitive_cell_Å": ["0.0000 0.0000 -2.9061", "3.8027 -6.5865 0.0000", "-7.6055 0.0000 0.0000"], "supercell_matrices": {"84 sites": [[2, 1, 0], [2, -1, -1], [-2, 0, -1]]}}, "run_times": ["r²SCAN relaxation, force constants and local modes, in VASP, in the small cell (84 atoms): 1,249 s on 16 vCPUs (AMD EPYC).", "HSE06 relaxation and displacements, in VASP, in the small cell (84 atoms): 635 s on 32 vCPUs (Intel Xeon).", "PBEsol relaxation and displacements, in VASP, in the small cell (84 atoms): 472 s on 16 vCPUs (AMD EPYC).", "RPBE relaxation and displacements, in VASP, in the small cell (84 atoms): 272 s on 16 vCPUs (AMD EPYC).", "r²SCAN single point at another spin, in VASP, in the small cell (84 atoms): 103 s on 16 vCPUs (AMD EPYC)."]}